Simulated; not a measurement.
{"formula": "BaCu6Sn2", "space_group": "P4/mmm", "property": "plasma frequency and Fermi velocity", "method": {"name": "r²SCAN", "program": "The DFT code and BoltzTraP2 26.3.1", "known_error": "In our tests on 28 metals, its plasma frequencies missed the measured ones by 13% in the median and were mostly too high, most of all in the magnets Fe and FeSn, at 1.7 and 2.6 times the measured."}, "notes": ["BoltzTraP2 interpolated the bands from 312 irreducible k-points. The sums over the Fermi surface are at 300 K, without spin–orbit coupling. The plasma frequency is Drude's, unscreened. All electrons are taken to have one mean free path λ, which isn't calculated. Correlations that make electrons heavier are left out."], "structure": {"cell": {"a": 4.41, "c": 8.554}, "sites": [["Ba", "1a", 0, 0, 0], ["Cu", "1b", 0, 0, 0.5], ["Cu", "1d", 0.5, 0.5, 0.5], ["Cu", "4i", 0, 0.5, 0.3536], ["Sn", "2h", 0.5, 0.5, 0.1875]], "relaxed_in": "r²SCAN", "starting_structure": "a guess, made by putting other elements into a known structure and scaling its cell"}, "values": {"plasma_frequency_eV": 4.89, "rms_fermi_velocity_1e5_m_per_s": 7.17, "resistivity_times_mean_free_path_1e-16_ohm_m2": 15.5, "lowest_plasma_frequency_eV": 4.69, "highest_plasma_frequency_eV": 4.98, "resistivity_times_mean_free_path_along_best_axis_1e-16_ohm_m2": 14.5, "resistivity_times_mean_free_path_along_worst_axis_1e-16_ohm_m2": 18.1}, "ground_state": {"method": "r²SCAN", "program": "dft", "energy_above_hull_meV_per_atom": 134, "magnetic_order": "none"}, "notes_on_the_results": {"notes": ["The plasma frequency is 4.98 eV in the ab plane and 4.69 along c, with a root mean square of 4.89. On their own k-mesh, these sums have 0.33 states per eV and atom at the Fermi level.", "The resistivity times λ is 14.5 × 10⁻¹⁶ Ω m² in the ab plane and 18.1 along c, with a harmonic mean of 15.5."]}, "run_times": {"this_property": ["r²SCAN single point with band energies (9 atoms, 294 k-points, bands at 56 k-points): 20 s on 4 vCPUs (AMD EPYC).", "r²SCAN single point with band energies, 4 runs (9 atoms, 294 k-points): from 10 s (bands at 126 k-points) to 21 s (bands at 320 k-points) on 16 vCPUs (AMD EPYC), summing to 61 s.", "BoltzTraP2, band interpolation and Boltzmann transport, 3 runs (9 atoms, 7 bands): from 9 s (126 irreducible k-points) to 11 s (312 irreducible k-points) on 4 vCPUs (AMD EPYC), summing to 30 s.", "Together these used 20 vCPU-minutes."]}}